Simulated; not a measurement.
{"series": "Ordered monolayers: R = benzyl; bare wurtzite ZnO(10-10); 3.98 molecules per nm²", "what_changes": "the head", "about": "These values are gathered from the members' own records, and the series may have further members that aren't given here. A pair of members is compared in the methods that have both. The methods disagree on it if two put it in opposite orders, each by more than any stated margin, and it's otherwise too close to tell if one is within that margin. Signs are counted likewise. A percentage is null where the mean size is within the margin. Agreement between methods doesn't show that they're right.", "quantities": [{"quantity": "the energy of the equation, per molecule, in eV", "methods_and_checks": ["Plane-wave PAW DFT in VASP 6.6.1, at 0 K with no vibrations. rev-vdW-DF2 relaxed the structures, and r²SCAN+rVV10, optB88-vdW and BEEF-vdW are single points on those. These calculations missed our marks against measured monolayers, as their changes of work function are off by 69 to 87%, mostly too negative, and their energies are unchecked. A second, harder search of 55 random layers found a packing over 0.1 eV lower for 3 of them, by up to 0.3 eV (16%). It moved their changes of work function, which depend strongly on the packing, by about 0.14 eV (12%) on average, and by up to 1.6 eV."], "members": [{"member": "R–COOH → RCOO* + H*", "rev-vdW-DF2": -2.47, "r²SCAN+rVV10": -2.71, "optB88-vdW": -2.77, "BEEF-vdW": -2.17}, {"member": "R–PO(OH)₂ → RPO₃H* + H*", "note": "Protons moved as it relaxed. In each cell the molecules have given 3 to the face, where by the equation they give 2. The values are of the relaxed structure.", "rev-vdW-DF2": -3.25, "r²SCAN+rVV10": -3.57, "optB88-vdW": -3.58, "BEEF-vdW": -2.72}, {"member": "R–SH → RS* + H*", "rev-vdW-DF2": -2.22, "r²SCAN+rVV10": -2.39, "optB88-vdW": -2.44, "BEEF-vdW": -1.94}], "agreement": {"margin": 0.1, "all methods": {"on_each_member's_sign": {"agree": 3, "disagree": 0}, "on_each_pair's_order": {"agree": 3, "disagree": 0}}, "r²SCAN+rVV10 against rev-vdW-DF2": {"on_each_member's_sign": {"agree": 3, "disagree": 0}, "on_each_pair's_order": {"agree": 3, "disagree": 0}, "mean_difference": -0.243, "mean_absolute_difference_as_percent_of_the_mean_size": 9.2, "mean_absolute_difference_in_changes_between_members_as_percent_of_their_mean_size": 14.6}, "optB88-vdW against rev-vdW-DF2": {"on_each_member's_sign": {"agree": 3, "disagree": 0}, "on_each_pair's_order": {"agree": 3, "disagree": 0}, "mean_difference": -0.283, "mean_absolute_difference_as_percent_of_the_mean_size": 10.7, "mean_absolute_difference_in_changes_between_members_as_percent_of_their_mean_size": 10.7}, "BEEF-vdW against rev-vdW-DF2": {"on_each_member's_sign": {"agree": 3, "disagree": 0}, "on_each_pair's_order": {"agree": 3, "disagree": 0}, "mean_difference": 0.37, "mean_absolute_difference_as_percent_of_the_mean_size": 14.0, "mean_absolute_difference_in_changes_between_members_as_percent_of_their_mean_size": 24.3}}}, {"quantity": "the change of work function, in eV", "methods_and_checks": ["Plane-wave PAW DFT in VASP 6.6.1, at 0 K with no vibrations. rev-vdW-DF2 relaxed the structures, and r²SCAN+rVV10, optB88-vdW and BEEF-vdW are single points on those. These calculations missed our marks against measured monolayers, as their changes of work function are off by 69 to 87%, mostly too negative, and their energies are unchecked. A second, harder search of 55 random layers found a packing over 0.1 eV lower for 3 of them, by up to 0.3 eV (16%). It moved their changes of work function, which depend strongly on the packing, by about 0.14 eV (12%) on average, and by up to 1.6 eV."], "members": [{"member": "R–COOH → RCOO* + H*", "rev-vdW-DF2": -0.43, "r²SCAN+rVV10": -0.36, "optB88-vdW": -0.43, "BEEF-vdW": -0.3}, {"member": "R–PO(OH)₂ → RPO₃H* + H*", "note": "Protons moved as it relaxed. In each cell the molecules have given 3 to the face, where by the equation they give 2. The values are of the relaxed structure.", "rev-vdW-DF2": -0.04, "r²SCAN+rVV10": 0.08, "optB88-vdW": -0.04, "BEEF-vdW": 0.11}, {"member": "R–SH → RS* + H*", "rev-vdW-DF2": -0.64, "r²SCAN+rVV10": -0.53, "optB88-vdW": -0.63, "BEEF-vdW": -0.5}], "agreement": {"margin": 0.3, "all methods": {"on_each_member's_sign": {"agree": 1, "disagree": 0, "too_close_to_tell": 2}, "on_each_pair's_order": {"agree": 2, "disagree": 0, "too_close_to_tell": 1}}, "r²SCAN+rVV10 against rev-vdW-DF2": {"on_each_member's_sign": {"agree": 2, "disagree": 0, "too_close_to_tell": 1}, "on_each_pair's_order": {"agree": 2, "disagree": 0, "too_close_to_tell": 1}, "mean_difference": 0.1, "mean_absolute_difference_as_percent_of_the_mean_size": 27.0, "mean_absolute_difference_in_changes_between_members_as_percent_of_their_mean_size": 8.3}, "optB88-vdW against rev-vdW-DF2": {"on_each_member's_sign": {"agree": 2, "disagree": 0, "too_close_to_tell": 1}, "on_each_pair's_order": {"agree": 2, "disagree": 0, "too_close_to_tell": 1}, "mean_difference": 0.00333, "mean_absolute_difference_as_percent_of_the_mean_size": 0.9, "mean_absolute_difference_in_changes_between_members_as_percent_of_their_mean_size": 1.7}, "BEEF-vdW against rev-vdW-DF2": {"on_each_member's_sign": {"agree": 1, "disagree": 0, "too_close_to_tell": 2}, "on_each_pair's_order": {"agree": 2, "disagree": 0, "too_close_to_tell": 1}, "mean_difference": 0.14, "mean_absolute_difference_as_percent_of_the_mean_size": 37.8, "mean_absolute_difference_in_changes_between_members_as_percent_of_their_mean_size": 3.3}}}]}